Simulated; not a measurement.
{"reaction": "Ru(Me-amd)2(CO)2 + Al(CH3)3 → Ru(Me-amd)(CH3)(CO)2 + Al(Me-amd)(CH3)2", "what": "Exchange of ligands in the gas: Me-amd on Ru changes places with CH3 on the Al of Al(CH3)3.", "abbreviations": {"Me-amd": "N,N'-dimethylacetamidinate, C4H9N2"}, "about": "One reaction of two uncharged molecules in the gas. The first is a precursor for atomic layer or chemical vapour deposition, a fragment of one or the product of its earlier exchanges, and the other a co-reactant, etchant, by-product or radical that it may meet. Such reactions run where doses overlap, and are only analogues of those on a surface. The reaction was listed by rule, so the same pair may react faster in another way, and its molecules may never have been made. Each is taken as a monomer, though some, such as BH3 and many of Al's, dimerise. Formulas show which atoms are joined, and no multiple bonds.", "method": {"program": "PySCF 2.15.1, in Gaussian basis sets with density fitting. Elements beyond Kr have scalar-relativistic core potentials, and lighter ones no relativity.", "search": "The learned potential OrbMol-v2 searched each molecule's shapes, conformers and spins. It sought the path from random guesses with the bonds half made, and by drawing the free molecules together, and followed each saddle down on both sides. Isomers of one complex are taken to interconvert freely.", "structures": "The lowest few forms of each molecule and the lowest path's saddles were relaxed in ωB97X-D3(BJ), in def2-TZVP with def2-SVP on C and H. So were that path's intermediates, and the reactants' complex and the deepest one where the potential binds them by over 34 kJ/mol, in one whole spin. That functional also gave the harmonic vibrations (by finite differences), the dipoles, the Mayer bond orders and the Hirshfeld charges, whose free atoms are spherical, spin-restricted Hartree–Fock ones. A structure that is marked as repeated is ωB97X-V's instead, as are its vibrations.", "energies": "Single points on those structures in def2-TZVPD, with no counterpoise correction. ωB97M-V is the main method, and each molecule has the spin that is lowest in it. Open shells are unrestricted, and so is a singlet saddle, pair's complex or molecule with a partly filled d shell, where ωB97X-D3(BJ) finds that lower. Those states were tested for stability only in that functional, from which the others start. The d⁰ molecules of Cr, Ru and Os were tested too, unless a doubt says otherwise, but are taken as open shells only where all four functionals prefer that by 8 kJ/mol or more, since exact exchange favours it. Other singlet molecules are restricted and untested. r²SCAN has no exact exchange, and usually puts barriers too low. Spin–orbit coupling is left out, but for the levels of free O, OH and halogen atoms, which are from separate first-order PBE0 runs in our DFT code.", "thermal_terms": "Ideal gases at 1 bar, of rigid rotors with unscaled harmonic vibrations, each in one conformer. The entropy of modes under about 100 cm⁻¹ is damped by Grimme's formula. All the methods share these terms.", "rates": "Transition-state theory from the free reactants over each saddle, with Eckart's tunnelling. That is in series with their meeting, as hard spheres 5 Å across, and with the products' parting, by detailed balance with such a meeting (or for a single product, with its falling apart at kT/h). They're forward rates, in the limit of high pressure, with any complex in a steady state. An error of 10 kJ/mol changes one eightfold at 300 °C. The shared entropies' error can be tenfold too, and isn't in the spread."}, "known_errors": ["Against measurements on small molecules, ωB97M-V missed three of our five marks. Its reaction enthalpies are off by 7 kJ/mol on average (8%) in 27 cases with no transition metal, which passed, and by 20 (24%) in 14 with one, which missed. Its 16 rates of abstraction are off threefold on average, which passed. Its 12 other rates are off twentyfold, and their changes between like cases by 106%, which missed. The worst are its only two of transition metals: Ti(NMe2)4 with NH3 is ten million times too slow, for no known reason, and Fe(CO)4 with H2, which changes spin, 20,000 times too fast. Its 20 activation energies are off by 7 kJ/mol (42%), which missed. In that order CCSD(T), which lacks that Ti case, is off by 6%, 16%, elevenfold, eightfold and 21%. Four more cases have no calculated rate. Nearly all the rates are of silanes and germanes, and none is of Mo, W, Ru, Rh or Ir, nor of an exchange between centres, a silylation, an addition to an oxo or a transfer of O.", "In 47 random cases with a rate, most of them small, a separate search from other random starts gave one over ten times higher in 1 (2%), by 300,000 times, and over ten times lower in 2.", "DFT refines only the potential's lowest saddle for a stage, unless that fails. "], "molecules": {"Ru(Me-amd)2(CO)2": {"spin": "singlet", "reacting_bonds": ["Ru–N 2.09 Å, order 0.52; summed over that group's 2 donor atoms, 1.02"], "charges_e": ["Ru +0.42"], "dipole_D": 4.55, "symmetry_number": 2}, "Al(CH3)3": {"spin": "singlet", "reacting_bonds": ["Al–C 1.96 Å, order 1.05"], "dipole_D": 0.01, "symmetry_number": 6}, "Ru(Me-amd)(CH3)(CO)2": {"repeated": "So it was repeated in ωB97X-V, which gave any structure and vibrations here. ", "spin": "singlet", "reacting_bonds": ["Ru–C 2.06 Å, order 1.10"], "charges_e": ["Ru +0.40"], "dipole_D": 3.94, "symmetry_number": 1}, "Al(Me-amd)(CH3)2": {"spin": "singlet", "reacting_bonds": ["Al–N 1.94 Å, order 0.64; summed over that group's 2 donor atoms, 1.28"], "charges_e": ["Al +0.49"], "dipole_D": 4.05, "symmetry_number": 2}}, "reaction_enthalpy_at_298_K_kJ_mol": {"ωB97M-V": -62.1, "PW6B95-D3(BJ)": -68.3, "PBE0-D3(BJ)": -65.9, "r²SCAN-D4": -69.4, "range": "7.3 kJ/mol, 11% of their mean size", "signs": "agree"}, "of_which_zero_point_kJ_mol": 5.0, "reaction_entropy_at_298_K_J_mol_K": 0.9, "ωB97M-V_reaction_free_energy_at_1_bar_kJ_mol": {"100 °C": -63.5, "200 °C": -65.1, "300 °C": -67.0, "400 °C": -69.0}, "paths": [{"whole_spin": "singlet", "tries": 360, "path": "The lowest found. A lower one may exist.", "stages": [{"imaginary_mode_cm-1": "117i", "enthalpy_over_the_free_reactants_at_298_K_kJ_mol": {"ωB97M-V": -35.6, "PW6B95-D3(BJ)": -32.8, "PBE0-D3(BJ)": -23.0, "r²SCAN-D4": -28.5, "range": "12.6 kJ/mol, 42% of their mean size", "signs": "agree"}, "of_which_zero_point_kJ_mol": 12.6, "entropy_at_298_K_J_mol_K": -234.2, "parting": ["Ru–N 2.11 Å, order 0.39; summed over that group's 2 donor atoms, 0.53", "Al–C 2.01 Å, order 0.95"], "forming": ["Ru–C 3.01 Å, order 0.10", "Al–N 1.98 Å, order 0.51"], "charge_on_the_first_reactants_atoms_e": 0.38, "structure_Å": "Ru 0.00 0.00 0.00; C -1.42 1.61 2.65; H -1.34 2.53 2.06; H -2.49 1.48 2.91; H -0.85 1.75 3.59; N -0.92 0.50 1.87; C -0.82 -0.73 2.29; C -1.19 -1.24 3.65; H -0.30 -1.25 4.30; H -1.60 -2.26 3.60; H -1.94 -0.58 4.12; N -0.34 -1.50 1.30; C 0.27 -2.79 1.44; H 0.13 -3.37 0.51; H 1.36 -2.73 1.64; H -0.19 -3.36 2.26; C -2.99 -1.02 -0.22; H -2.98 -0.84 0.86; H -3.98 -0.73 -0.59; H -2.85 -2.10 -0.37; N -1.92 -0.25 -0.83; C -1.99 0.23 -2.04; C -3.03 -0.16 -3.05; H -3.49 0.74 -3.49; H -2.55 -0.71 -3.87; H -3.82 -0.80 -2.63; N -1.02 1.11 -2.37; C -0.67 1.25 -3.78; H -1.47 1.72 -4.38; H 0.21 1.90 -3.86; H -0.41 0.28 -4.23; C 1.71 0.28 0.74; O 2.74 0.41 1.22; C 0.71 -0.94 -1.46; O 1.11 -1.56 -2.34; Al -1.01 2.80 -1.33; C -0.85 4.22 -2.71; H 0.13 4.27 -3.21; H -1.62 4.16 -3.50; H -1.00 5.21 -2.22; C 0.61 2.94 -0.16; H 0.63 4.05 -0.11; H 1.58 2.67 -0.62; H 0.63 2.61 0.89; C -2.76 2.86 -0.39; H -3.59 2.86 -1.13; H -2.96 2.02 0.30; H -2.88 3.79 0.19"}, {"saddle_between": "an intermediate with both the old and the new bonds and the products' complex, by descents on the potential, whose saddle is like this one", "imaginary_mode_cm-1": "102i", "enthalpy_over_the_free_reactants_at_298_K_kJ_mol": {"ωB97M-V": -85.9, "PW6B95-D3(BJ)": -80.9, "PBE0-D3(BJ)": -76.5, "r²SCAN-D4": -78.1, "range": "9.4 kJ/mol, 12% of their mean size", "signs": "agree"}, "of_which_zero_point_kJ_mol": 13.5, "entropy_at_298_K_J_mol_K": -230.6, "parting": ["Ru–N 2.20 Å, order 0.27", "Al–C 2.46 Å, order 0.24"], "forming": ["Ru–C 2.10 Å, order 0.92", "Al–N 1.91 Å, order 0.73; summed over that group's 2 donor atoms, 0.92"], "charge_on_the_first_reactants_atoms_e": 0.1, "structure_Å": "Ru 0.00 0.00 0.00; C -2.72 -1.83 1.00; H -2.60 -2.91 0.77; H -2.40 -1.68 2.04; H -3.80 -1.60 0.96; N -1.94 -0.98 0.14; C -2.17 -0.86 -1.15; C -3.34 -1.50 -1.85; H -4.27 -1.30 -1.31; H -3.20 -2.60 -1.87; H -3.45 -1.15 -2.89; N -1.24 -0.12 -1.73; C -1.05 0.07 -3.15; H -2.00 0.14 -3.70; H -0.45 -0.74 -3.61; H -0.50 1.01 -3.32; C -1.56 1.76 1.94; H -2.07 0.81 2.16; H -0.69 1.84 2.61; H -2.24 2.59 2.19; N -1.09 1.83 0.56; C -1.97 2.29 -0.35; C -3.46 2.12 -0.24; H -3.94 3.08 -0.02; H -3.72 1.39 0.53; H -3.85 1.76 -1.21; N -1.41 2.96 -1.34; C -2.14 3.40 -2.51; H -1.44 3.91 -3.18; H -2.58 2.55 -3.06; H -2.95 4.10 -2.25; C 0.87 -0.05 1.65; O 1.43 -0.09 2.65; C 0.89 -1.53 -0.54; O 1.45 -2.46 -0.90; Al 0.34 3.34 -0.68; C 1.55 1.20 -0.75; H 1.31 1.56 -1.77; H 2.53 0.71 -0.87; H 1.84 2.06 -0.10; C 1.31 4.10 -2.22; H 2.40 4.15 -2.03; H 1.18 3.55 -3.17; H 0.98 5.14 -2.40; C 0.57 4.34 1.00; H 1.21 5.23 0.88; H 1.02 3.71 1.79; H -0.40 4.68 1.39"}], "lowest_complexes_found": [{"what": "the products' complex", "enthalpy_over_the_free_reactants_at_298_K_kJ_mol": {"ωB97M-V": -191.2, "PW6B95-D3(BJ)": -178.5, "PBE0-D3(BJ)": -175.6, "r²SCAN-D4": -179.8, "range": "15.6 kJ/mol, 9% of their mean size", "signs": "agree"}, "entropy_at_298_K_J_mol_K": -245.6, "parting": ["Ru–N 2.21 Å, order 0.26; summed over that group's 2 donor atoms, 0.57", "Al–C 3.86 Å, order 0.00"], "forming": ["Ru–C 2.10 Å, order 1.04", "Al–N 1.97 Å, order 0.54"], "other_bonds_between_the_two": ["N–Al 1.90 Å, order 0.74"], "charge_on_the_first_reactants_atoms_e": 0.27}, {"what": "the reactants' complex", "enthalpy_over_the_free_reactants_at_298_K_kJ_mol": {"ωB97M-V": -106.3, "PW6B95-D3(BJ)": -99.2, "PBE0-D3(BJ)": -95.5, "r²SCAN-D4": -95.1, "range": "11.2 kJ/mol, 11% of their mean size", "signs": "agree"}, "entropy_at_298_K_J_mol_K": -213.1, "parting": ["Ru–N 2.08 Å, order 0.48; summed over that group's 2 donor atoms, 0.85", "Al–C 1.98 Å, order 1.07"], "forming": ["Ru–C 3.91 Å, order 0.00", "Al–N 2.05 Å, order 0.40"], "charge_on_the_first_reactants_atoms_e": 0.38}, {"what": "an intermediate with both the old and the new bonds", "enthalpy_over_the_free_reactants_at_298_K_kJ_mol": {"ωB97M-V": -90.3, "PW6B95-D3(BJ)": -85.1, "PBE0-D3(BJ)": -81.7, "r²SCAN-D4": -82.2, "range": "8.6 kJ/mol, 10% of their mean size", "signs": "agree"}, "entropy_at_298_K_J_mol_K": -221.8, "parting": ["Ru–N 2.19 Å, order 0.35", "Al–C 2.28 Å, order 0.30"], "forming": ["Ru–C 2.14 Å, order 0.85", "Al–N 1.88 Å, order 0.80; summed over that group's 2 donor atoms, 0.82"], "charge_on_the_first_reactants_atoms_e": 0.07}]}], "rates": {"°C": [100, 200, 300, 400], "log10_rate_constant_cm3_per_molecule_and_s": {"ωB97M-V": [-13.5, -14.1, -14.5, -14.7], "PW6B95-D3(BJ)": [-13.9, -14.4, -14.7, -14.9], "PBE0-D3(BJ)": [-15.2, -15.5, -15.6, -15.6], "r²SCAN-D4": [-14.5, -14.9, -15.1, -15.2], "range": [1.7, 1.4, 1.1, 0.9]}, "ωB97M-V_log10_chance_per_collision": [-3.9, -4.6, -5.0, -5.2], "ωB97M-V_limited_at_300_°C_by": "a saddle", "ωB97M-V_tunnelling_factor_at_the_highest_saddle": [1.0, 1.0, 1.0, 1.0]}, "doubts": ["Some of these results are doubtful; see the notes after them."], "notes_on_the_results": {"doubts": ["Its highest saddle lies below the free reactants in electronic energy, where transition-state theory overstates the rate. No barrier was sought on the way into the complex before it."]}, "run_times": ["search over shapes, conformers and spins, with the learned potential OrbMol-v2 (35 atoms): 506 s on 16 vCPUs (AMD EPYC).", "ωB97X-D3(BJ) relaxations and vibrations, and single points in four functionals, in PySCF (35 atoms): 7,007 s on 32 vCPUs (AMD EPYC).", "search over shapes, conformers and spins, with the learned potential OrbMol-v2, 3 runs (13 to 24 atoms): 26 to 172 s each on 4 vCPUs (AMD EPYC).", "ωB97X-D3(BJ) relaxations and vibrations, and single points in four functionals, in PySCF (13 atoms): 320 s on 4 vCPUs (AMD EPYC).", "ωB97X-D3(BJ) relaxations and vibrations, and single points in four functionals, in PySCF (24 atoms): 4,701 s on 16 vCPUs (AMD EPYC).", "ωB97X-D3(BJ) relaxations and vibrations, and single points in four functionals, in PySCF (24 atoms): 1,838 s on 8 vCPUs (AMD EPYC).", "search for a reaction's path, with the learned potential OrbMol-v2, 2 runs (48 atoms): 2,901 to 4,722 s each on 16 vCPUs (AMD EPYC, Intel Xeon).", "ωB97X-D3(BJ) saddle search and vibrations, and single points in four functionals, in PySCF, 2 runs (48 atoms): 16,369 to 16,827 s each on 32 vCPUs (AMD EPYC, Intel Xeon).", "ωB97X-D3(BJ) relaxation of a complex, its vibrations, and single points in four functionals, in PySCF, 3 runs (48 atoms): 19,443 to 24,294 s each on 32 vCPUs (AMD EPYC, Intel Xeon).", "search for a reaction's path, with the learned potential OrbMol-v2 (48 atoms): 4,040 s on 32 vCPUs (AMD EPYC).", "ωB97X-V relaxations and vibrations, and single points in four functionals, in PySCF (24 atoms): 3,674 s on 32 vCPUs (AMD EPYC)."]}